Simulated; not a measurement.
{"formula": "Hf5MnSn2", "space_group": "I4/mcm", "property": "magnetic ground state among collinear orders", "method": {"name": "r²SCAN", "program": "dft", "known_error": "On metals of V to Ni other than oxides and halides in our tests, it told rightly whether a magnet has a net moment or is an antiferromagnet in 82 of 96, made strong magnets' net moments 14% too large on average, and gave moments to 13 of 22 that have no magnetic order. Its competing phases and elements may have used any of our builds. Put on one zero, their energies agreed within 0.13 meV per atom in nine of ten, but about one magnetic run in fifty ended in another state."}, "notes": ["The moments are spins alone, and a site's is that within a sphere whose radius is about 0.4 of its atom's shortest bond.", "A label such as Hf2 counts that element's sites, in the structure's order.", "The values with spin–orbit coupling rest on a further run, with no atom moved and the spins started along c. All the others leave it out.", "The polarisation is averaged over about 0.1 eV.", "Moments that are too large can reverse the polarisation's sign, as they do in iron.", "In our tests r²SCAN made most magnetic metals' net moments too large, a few by over half. A weak moment can be several times too large, and even a large one may not be real."], "caution": "Some of these results are doubtful; see the notes after them.", "values": {"magnetic_order": "ferrimagnetic", "kind_of_order_is_decided_in_this_method": false, "net_moment_μB_per_formula_unit": 0.54, "magnetisation_T": 0.038, "site_moments_μB": {"Hf2": -0.24, "Mn": 2.44}, "spin_polarisation_at_fermi_level_percent": 21, "with_spin_orbit": {"sizes_of_spin_moments_μB": {"Hf": {"from": 0.0, "to": 0.24}, "Mn": 2.44}, "net_spin_moment_μB_per_formula_unit": 0.54}, "without_it_on_the_same_k_points": {"sizes_of_spin_moments_μB": {"Hf": {"from": 0.01, "to": 0.25}, "Mn": 2.45}, "net_spin_moment_μB_per_formula_unit": 0.49}, "list_of_orders": [{"order": "parallel spins on Mn", "energy_meV_per_magnetic_atom": 0}, {"order": "spins opposed in none of the Mn–Mn pairs at 2.74 Å and 1/4 at 7.81 Å", "energy_meV_per_magnetic_atom": 4.8}, {"order": "spins opposed in none of the Mn–Mn pairs at 2.74 Å and half at 7.81 Å", "energy_meV_per_magnetic_atom": 7.5}, {"order": "spins opposed in none of the Mn–Mn pairs at 2.74 Å and all at 7.81 Å", "energy_meV_per_magnetic_atom": 19.4}, {"order": "spins opposed in all of the Mn–Mn pairs at 2.74 Å and none at 7.81 Å", "energy_meV_per_magnetic_atom": 171}]}, "structure": {"cell": {"a": 11.051, "c": 5.482}, "sites": [["Hf", "4b", 0, 0.5, 0.25], ["Hf", "16k", 0.0732, 0.2022, 0], ["Mn", "4a", 0, 0, 0.25], ["Sn", "8h", 0.1636, 0.6636, 0]], "relaxed_in": "r²SCAN", "starting_structure": "a guess, made by putting other elements into another crystal's structure, and relaxing or resizing it with learned potentials"}, "ground_state": {"method": "r²SCAN", "program": "dft", "energy_above_hull_meV_per_atom": 0}, "notes_on_the_results": {"notes": ["By their coarse meshes of k-points, the list's energies can be several meV off.", "The magnetic order is undecided, since the lowest states are too close to rank with confidence. One of them has opposed spins and no net moment, and the values are for another. The sites' moments are largely cancelled by an opposed spin that is spread over the other atoms and between them.", "This is the lowest state found from 14 collinear starts. The list's distances and energies, per Mn, are from rougher runs with fewer k-points, on the structure relaxed from parallel spins. With the full k-points, and relaxed only where that promised a gain, the best other state whose large spins aren't parallel lies 1.2 meV per Mn higher. The list leaves out further states, from +121 up."]}}